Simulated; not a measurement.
{"material": "Fd-3m LiZn(110) on I-42d CdSnP₂(110)", "family": "metals on semiconductors and insulators", "design": {"substrate": "CdSnP2", "film": "LiZn", "fit": 1}, "method": "One abrupt interface between two stoichiometric slabs in vacuum, at 0 K, with the film strained to the substrate. Indices are on the axes of each space group's standard setting. Each crystal was relaxed beforehand in r²SCAN+rVV10 in VASP. The learned potential PET-MAD ranked its faces and endings, and with D3 chose the arrangement, and but for magnetic metals and some other magnets set the film's thinning and inner displacements and each slab's far face, which DFT holds as they are. r²SCAN+rVV10 in our DFT code (PAW, 480 eV, dipole correction) relaxed up to 6 Å on each side of the interface, and the same atoms of each slab alone, for up to three pairs of endings. The values are those of the pair with the highest work of separation less the cost of its two cuts, which is the potential's less what the bare slabs gain in DFT. Band edges are those of the unstrained bulk crystals in HSE06, plus any spin–orbit shift from r²SCAN in VASP, lined up by the atoms' potentials in each slab's middle, and followed to the interface along any field there.", "check_against_measurements": {"summary": "The barriers were compared with published measurements on 249 pairs, whatever face was measured and with a pair's two barriers related by its measured gap, and were 0.45 eV off for electrons and 0.53 for holes (root mean square), with the largest misses on wide gaps. Their differences between two substrates under one metal beat predicting none, though for electrons only narrowly without the gaps of over 5 eV, but those between two metals on one substrate didn't: they were 0.44 eV off against 0.38, though 70% of those measured at 0.2 eV or more had the right sign. The works were compared with those of 62 pairs, mostly from liquid drops on ceramics or glass and then raised by 28% (the median by which the solid metals' calculated surface energies exceed their liquids' measured surface tensions), and were 0.76 J/m² too high on average, most of all on nitrides, SiC and diamond, and their differences were worse than predicting none (1.04 against 0.54 J/m²). The dipole is unchecked. Where two metals' barriers were calculated to differ by 0.65 eV or more, the measured difference was typically a third of that, so a ranking of metals is the calculation's, and may not hold in real contacts. The 25 electron barriers that were calculated at 0.6 eV or less, with 1.5 eV or more for holes, were 0.5 eV too low on average. About a fifth of the library was added after this comparison: most of its magnets, ordered alloys and semimetals, every crystal of over 24 atoms, and those with Pr, Nd or a noble gas. Eleven electron barriers with those metals, seven of them Cr's, were then 0.77 eV off, or 0.43 without Cr on BN, which was 2.2 eV too low. Three more were stopped unfinished.", "properties": {"electron barrier": {"bar": "missed, with an error in a change of substrate of 0.63 eV, against a bar of 0.40 and 1.31 for predicting no change", "least_change_taken_as_resolved": "0.65 eV"}, "hole barrier": {"bar": "missed, with an error in a change of substrate of 0.80 eV, against a bar of 0.40 and 1.71 for predicting no change", "least_change_taken_as_resolved": "0.8 eV"}}, "failed": {"a barrier's change between two metals on one substrate": "an error of 0.44 eV, against a bar of 0.40 and 0.38 for predicting no change", "work of separation": "an error in a change of 1.04 J/m², against a bar of 0.45 and 0.54 for predicting no change"}}, "known_limit": "Against measurements of liquid metals on crystals with a gap, this method's works of separation did worse than predicting no change. They are those of ideal, clean faces, and can be many times the measured ones, above all on diamond, SiC and nitrides. Our DFT code often warns that a k-mesh, which is shifted off Γ, lacks the crystal's symmetry. For 107 bulk crystals with that warning, the HSE06 gaps were within 0.1 eV of VASP's. Its effect on the slabs is untested.", "warnings": ["Nothing tests how far the two crystals would react in time, or whether this interface could be grown. Other faces, endings or oxygen contents can give very different values."], "caution": "Some of these results are doubtful; see the notes after them.", "substrate": {"formula": "CdSnP2", "space_group": "I-42d", "lattice_lengths_A": [5.911, 5.911, 11.564], "face": "(110)", "cells_in_the_ending": 1, "outer_planes_before_relaxing": "CdSnP₂, CdSnP₂ at 2.1 Å", "on_the_relaxed_bare_face": "each element's outermost atom lies at a depth of 0.0 Å for P, 0.8 Å for Cd and 0.8 Å for Sn", "hse06_gap_eV": 1.2, "r2scan_rvv10_gap_without_spin_orbit_coupling_eV": 0.82, "spin_orbit_coupling_included": true, "bare_ionisation_energy_eV": 5.59, "bare_electron_affinity_eV": 4.39}, "film": {"formula": "LiZn", "space_group": "Fd-3m", "lattice_lengths_A": [6.076, 6.076, 6.076], "face": "(110)", "cells_in_the_ending": 1, "outer_planes_before_relaxing": "Li₂Zn₂, Li₂Zn₂ at 2.1 Å", "on_the_relaxed_bare_face": "each element's outermost atom lies at a depth of 0.0 Å for Li and 0.3 Å for Zn", "note": "The lattice lengths are the unstrained crystal's, and the bare levels the strained film's.", "bare_work_function_eV": 4.08}, "fit": "2 cells of LiZn(110) on 1 of CdSnP₂(110), with [1-12] along [1-11], in 48.3 Å² and 92 atoms; the film is strained by −2.7% and −4.9% in the plane and +1.5% along its normal", "values": {"electron_barrier_eV": 0.16, "hole_barrier_eV": 1.04, "work_of_separation_J_per_m2": 1.85, "shortest_distance_across_A": 2.4, "interface_dipole_eV": -0.48}, "standard_errors": {"electron_barrier_eV": 0.2, "hole_barrier_eV": 0.2, "interface_dipole_eV": 0.2}, "definitions": {"electron_barrier_eV": "The substrate's conduction edge less the Fermi level.", "hole_barrier_eV": "The Fermi level less the substrate's valence edge.", "work_of_separation_J_per_m2": "The energy to part the interface into two relaxed slabs, with the film still strained.", "shortest_distance_across_A": "The shortest distance between an atom of the substrate and one of the film.", "interface_dipole_eV": "How far joining raises the film's levels against the substrate's, from where a common vacuum level puts them.", "standard_errors": "Rough allowances for tied endings, a field in a slab, charge in r²SCAN's bands or a semimetal's gap on the k-mesh. They aren't statistical, and leave out the method's own error."}, "search": ["the learned potential PET-MAD, with D3's dispersion, relaxed 32 placings, and has a work of separation of 1.92 J/m² for this one", "CdSnP₂ ends, before relaxing and in one cell of its face, in CdSnP₂, CdSnP₂ at 2.1 Å", "LiZn ends, before relaxing and in one cell of its face, in Li₂Zn₂, Li₂Zn₂ at 2.1 Å"], "other_endings": [], "bonding": "shortest distance across 2.40 Å (Zn–P, the film's atom first); contacts within 1.17 times their covalent radii and 0.7 Å of both atoms' shortest: Zn–P 4.1 per nm² at 2.40–2.44 Å, Li–P 8.3 per nm² at 2.44–2.72 Å, Li–Cd 6.2 per nm² at 2.62–2.99 Å, Zn–Sn 2.1 per nm² at 2.65 Å, Li–Sn 6.2 per nm² at 2.69–2.95 Å, Zn–Cd 2.1 per nm² at 2.70 Å", "structure": {"cell_A": [[7.135, 0.0, 0.0], [-2.236, 6.775, 0.0], [0.0, 0.0, 48.0]], "symbols": "P Cd Sn P P Cd Sn P P Cd Sn P P Cd Sn P P Cd Sn P P Cd Sn P P Cd Sn P P Cd Sn P P Cd Sn P P Cd Sn P P Cd Sn P Li Li Zn Zn Li Li Zn Zn Li Li Zn Zn Li Li Zn Zn Li Li Zn Zn Li Li Zn Zn Li Li Zn Zn Li Li Zn Zn Li Li Zn Zn Li Li Zn Zn Li Li Zn Zn Li Li Zn Zn", "substrate_atoms": 44, "positions_from_the_learned_potential_A": [[2.39, 6.08, 6.87], [2.16, 3.69, 7.64], [6.72, 0.17, 7.67], [-0.14, 2.6, 7.14], [-1.05, 5.94, 9.29], [1.39, 6.76, 9.18], [5.98, 3.43, 9.3], [3.62, 2.55, 9.38], [0.04, 2.58, 11.37], [7.12, 0.01, 11.44], [2.43, 3.39, 11.43], [2.46, 5.91, 11.4], [3.6, 2.51, 13.46], [-1.12, 3.39, 13.5], [3.57, -0.0, 13.5], [-1.05, 5.95, 13.53], [2.52, 5.95, 15.55], [2.45, 3.39, 15.59], [0.0, 0.0, 15.59], [0.03, 2.51, 15.62], [-1.08, 5.9, 17.64], [1.33, 6.78, 17.68], [-1.12, 3.39, 17.68], [3.64, 2.57, 17.71], [0.07, 2.57, 19.73], [0.0, 0.0, 19.77], [2.45, 3.39, 19.77], [2.48, 5.9, 19.8], [3.6, 2.51, 21.82], [-1.12, 3.39, 21.86], [3.57, -0.0, 21.86], [-1.05, 5.95, 21.89], [2.51, 5.97, 23.94], [2.4, 3.42, 23.87], [4.89, 6.77, 23.93], [0.02, 2.51, 24.01], [-1.05, 5.88, 25.97], [1.37, 6.77, 26.08], [5.97, 3.36, 26.05], [3.58, 2.57, 25.98], [-0.06, 2.62, 28.23], [4.94, 6.61, 28.06], [2.57, 3.33, 28.13], [2.34, 5.96, 28.31], [4.76, 1.71, 41.12], [2.26, 0.94, 41.13], [0.04, 2.55, 40.89], [2.29, 3.49, 40.9], [1.17, 1.72, 38.77], [1.16, 4.31, 38.77], [3.55, 2.58, 38.9], [3.46, 0.06, 38.9], [4.68, 1.76, 36.69], [2.33, 0.88, 36.69], [2.4, 5.99, 36.71], [2.38, 3.43, 36.71], [1.12, 1.75, 34.55], [1.2, 4.27, 34.6], [3.53, 2.59, 34.54], [3.48, 0.04, 34.55], [4.74, 1.69, 32.42], [2.31, 0.88, 32.37], [-0.02, 2.58, 32.36], [2.32, 3.44, 32.41], [1.18, 1.67, 30.15], [1.06, 4.34, 30.09], [3.57, 2.52, 30.44], [3.4, 0.04, 30.24], [0.07, 5.1, 41.12], [4.71, 4.33, 41.13], [2.49, 5.93, 40.89], [6.98, 0.11, 40.9], [3.62, 5.11, 38.77], [5.84, 0.92, 38.77], [-1.14, 5.97, 38.9], [5.91, 3.45, 38.9], [-0.0, 5.15, 36.69], [4.78, 4.27, 36.69], [-0.05, 2.61, 36.71], [7.06, 0.04, 36.71], [3.58, 5.13, 34.57], [5.87, 0.89, 34.6], [-1.16, 5.98, 34.53], [5.94, 3.42, 34.53], [0.06, 5.09, 32.46], [4.76, 4.25, 32.37], [2.42, 5.94, 32.43], [6.98, 0.07, 32.42], [3.61, 5.1, 30.19], [5.79, 0.93, 30.02], [-1.15, 5.95, 30.46], [5.84, 3.49, 30.19]], "relaxed_positions_A": [[2.39, 6.08, 6.87], [2.16, 3.69, 7.64], [6.72, 0.17, 7.67], [-0.14, 2.6, 7.14], [-1.05, 5.94, 9.29], [1.39, 6.76, 9.18], [5.98, 3.43, 9.3], [3.62, 2.55, 9.38], [0.04, 2.58, 11.37], [7.12, 0.01, 11.44], [2.43, 3.39, 11.43], [2.46, 5.91, 11.4], [3.6, 2.51, 13.46], [-1.12, 3.39, 13.5], [3.57, 0.0, 13.5], [-1.05, 5.95, 13.53], [2.52, 5.95, 15.55], [2.45, 3.39, 15.59], [0.0, 0.0, 15.59], [0.03, 2.51, 15.62], [-1.08, 5.9, 17.64], [1.33, 6.78, 17.68], [-1.12, 3.39, 17.68], [3.64, 2.57, 17.71], [0.07, 2.57, 19.73], [0.0, 0.0, 19.77], [2.45, 3.39, 19.77], [2.48, 5.9, 19.8], [3.6, 2.51, 21.82], [-1.12, 3.39, 21.86], [3.57, 0.0, 21.86], [-1.05, 5.95, 21.89], [2.51, 5.96, 23.93], [2.4, 3.42, 23.88], [4.89, 6.77, 23.94], [0.01, 2.51, 24.0], [-1.05, 5.89, 25.96], [1.37, 6.77, 26.09], [5.96, 3.36, 26.06], [3.58, 2.56, 25.98], [-0.07, 2.64, 28.23], [4.94, 6.62, 28.06], [2.56, 3.33, 28.12], [2.31, 5.96, 28.32], [4.75, 1.71, 41.16], [2.25, 0.93, 41.17], [0.03, 2.54, 40.93], [2.29, 3.49, 40.93], [1.17, 1.71, 38.8], [1.15, 4.3, 38.8], [3.54, 2.58, 38.94], [3.46, 0.06, 38.94], [4.68, 1.76, 36.73], [2.33, 0.88, 36.73], [2.4, 5.99, 36.75], [2.37, 3.42, 36.75], [1.12, 1.74, 34.58], [1.2, 4.28, 34.62], [3.53, 2.58, 34.55], [3.48, 0.04, 34.57], [4.74, 1.69, 32.43], [2.32, 0.88, 32.38], [-0.01, 2.57, 32.37], [2.33, 3.44, 32.42], [1.18, 1.66, 30.13], [1.08, 4.34, 30.12], [3.57, 2.53, 30.44], [3.41, 0.05, 30.24], [0.07, 5.1, 41.16], [4.7, 4.32, 41.17], [2.48, 5.93, 40.93], [6.97, 0.1, 40.93], [3.62, 5.1, 38.8], [5.84, 0.92, 38.8], [-1.14, 5.96, 38.94], [5.91, 3.44, 38.94], [-0.01, 5.15, 36.73], [4.78, 4.27, 36.73], [-0.05, 2.6, 36.75], [7.06, 0.04, 36.75], [3.59, 5.12, 34.6], [5.87, 0.89, 34.63], [-1.16, 5.97, 34.54], [5.93, 3.42, 34.55], [0.06, 5.08, 32.47], [4.77, 4.25, 32.37], [2.43, 5.93, 32.44], [6.99, 0.08, 32.42], [3.63, 5.11, 30.18], [5.78, 0.93, 30.0], [-1.13, 5.94, 30.45], [5.86, 3.48, 30.19]], "largest_force_eV_per_A": 0.025}, "notes_on_the_results": {"warnings": ["The Fermi level has reached r²SCAN's own conduction band, whose carriers hold it back, so the barriers are less sure. The edges are read just behind the relaxed atoms."]}, "run_times": ["structure search with the learned potential PET-MAD and D3 (92 atoms): 180 s on 16 vCPUs (AMD EPYC).", "r²SCAN+rVV10 potentials and edges of a bulk crystal in our DFT code (8 atoms): 12 s on 16 vCPUs (AMD EPYC).", "HSE06 band edges of a bulk crystal in our DFT code (8 atoms): 9 s on 16 vCPUs (AMD EPYC).", "r²SCAN+rVV10 relaxation of a slab in our DFT code, 3 runs (44 to 92 atoms): 39 to 144 s each on 16 vCPUs (AMD EPYC).", "r²SCAN+rVV10 single point of a slab in our DFT code, 3 runs (44 to 92 atoms): 50 to 228 s each on 16 vCPUs (AMD EPYC, Intel Xeon)."]}